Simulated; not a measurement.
{"formula": "Ba2LaCu5S6", "space_group": "C2/m", "property": "phonon spectrum", "method": {"name": "harmonic phonons by finite displacements in r²SCAN", "program": "The DFT code for the forces and phonopy 4.13 for the interpolation, with our own scripts for the force constants and sums", "known_error": "In our tests of r²SCAN on insulators without moments, the highest optical frequency at Γ, without any longitudinal shift, was typically 1.3% from the measured one (91 crystals) and the entropy at 298 K 1.2% (62), with nine in ten within about 6 and 4%, but one soft polar mode was 30% too low."}, "notes": ["The force constants are from frozen waves at 6 distinct wavevectors, on a superlattice that is at least 8 Å across.", "The LO–TO splitting is from Born charges and ε∞ found by perturbation theory with r²SCAN.", "The optical frequencies at Γ are without the shift of the longitudinal modes.", "On a superlattice under 10 Å across the displacements may be off by 5% or more, since it has few of the long waves on which they rest.", "The sums over the modes are given whether or not the crystal survives to each temperature, and leave out anharmonicity and thermal expansion.", "An instability between the calculated wavevectors could be missed, as could a weak one to a uniform strain.", "The Debye temperature is that of a Debye spectrum with the same mean frequency, and can lie far from the usual one, which rests on the sound waves.", "The dispersion's lines are in the reciprocal axes of the conventional cell, and run from Γ up to the wave that doubles the primitive cell. A point with * is interpolated, which is least sure for the lowest branches, and can make a real mode imaginary. At ζ = 0 the longitudinal modes have their shift for that direction. On a superlattice under 10 Å across, a low mode with * can be off by half or more, as one was in our test of HfVGe.", "Wavevectors q are in the reciprocal axes of the conventional cell.", "The remaining notes are on the crystal's structure and ground state.", "r²SCAN puts Cu's and Ag's filled d levels too high, so such a compound's gap is typically 0.6 to 1.1 eV too narrow, and can close."], "values": {"has_imaginary_modes": false, "highest_frequency_cm-1": 380, "optical_frequencies_at_gamma_cm-1": [54, 63, 66, 66, 74, 78, 79, 80, 87, 87, 87, 94, 99, 100, 115, 115, 121, 123, 131, 136, 140, 175, 177, 180, 181, 196, 196, 199, 213, 232, 240, 245, 250, 256, 259, 307, 311, 338, 374], "highest_longitudinal_frequency_at_gamma_cm-1": 380, "frequencies_at_zone_boundary_cm-1": {"q = (0, 0, 1/2)": [29, 35, 35, 41, 64, 66, 68, 74, 77, 79, 82, 83, 85, 87, 92, 100, 101, 111, 119, 121, 122, 132, 136, 147, 177, 178, 180, 186, 201, 202, 207, 212, 231, 237, 250, 256, 258, 261, 308, 329, 338, 375], "q = (1, 0, 0)": [32, 49, 51, 58, 60, 64, 70, 72, 72, 74, 76, 83, 85, 85, 91, 98, 100, 111, 118, 121, 129, 136, 142, 149, 160, 178, 181, 186, 193, 193, 200, 211, 241, 243, 245, 249, 259, 267, 310, 312, 341, 379], "q = (1, 0, 1/2)": [41, 46, 52, 58, 63, 65, 67, 70, 75, 77, 79, 82, 84, 87, 94, 98, 100, 109, 110, 116, 131, 136, 142, 146, 162, 178, 181, 185, 194, 200, 202, 210, 242, 243, 245, 254, 259, 263, 289, 330, 340, 379], "q = (1/2, 1/2, 1/2)": [47, 61, 65, 66, 72, 74, 76, 82, 86, 86, 88, 91, 96, 104, 106, 108, 112, 119, 121, 133, 137, 139, 141, 149, 179, 184, 187, 191, 216, 218, 222, 227, 240, 243, 250, 253, 274, 276, 303, 320, 324, 376], "q = (1/2, 1/2, 0)": [48, 64, 65, 66, 71, 74, 79, 80, 85, 85, 91, 92, 94, 105, 105, 107, 111, 117, 122, 135, 136, 138, 144, 147, 180, 184, 184, 193, 216, 218, 222, 231, 234, 244, 247, 254, 274, 278, 303, 321, 323, 376]}, "dispersion_cm-1": {"(ζ, 0, 0)": {"ζ = 0": [0, 0, 0, 54, 63, 66, 66, 74, 79, 80, 80, 87, 87, 90, 94, 99, 101, 115, 120, 123, 124, 136, 140, 142, 175, 177, 181, 184, 196, 199, 203, 213, 240, 245, 250, 255, 256, 259, 310, 311, 338, 380], "ζ = 1/2*": [25, 32, 43, 55, 55, 66, 67, 70, 75, 78, 80, 85, 86, 88, 90, 99, 106, 113, 118, 122, 126, 136, 139, 145, 168, 178, 181, 187, 194, 198, 199, 212, 240, 244, 247, 251, 258, 264, 309, 312, 339, 379], "ζ = 1": [32, 49, 51, 58, 60, 64, 70, 72, 72, 74, 76, 83, 85, 85, 91, 98, 100, 111, 118, 121, 129, 136, 142, 149, 160, 178, 181, 186, 193, 193, 200, 211, 241, 243, 245, 249, 259, 267, 310, 312, 341, 379]}, "(0, ζ, 0)": {"ζ = 0": [0, 0, 0, 54, 63, 66, 66, 74, 78, 79, 81, 87, 87, 87, 94, 99, 100, 115, 115, 121, 123, 131, 137, 140, 175, 180, 181, 194, 196, 196, 213, 232, 232, 240, 245, 250, 259, 271, 307, 311, 338, 374], "ζ = 1/2*": [48, 64, 65, 66, 72, 74, 78, 80, 85, 86, 91, 91, 94, 103, 105, 110, 114, 114, 122, 135, 138, 140, 140, 148, 181, 182, 185, 193, 216, 220, 221, 230, 233, 244, 249, 253, 274, 278, 303, 319, 324, 376], "ζ = 1": [32, 49, 51, 58, 60, 64, 70, 72, 72, 74, 76, 83, 85, 85, 91, 98, 100, 111, 118, 121, 129, 136, 142, 149, 160, 178, 181, 186, 193, 193, 200, 211, 241, 243, 245, 249, 259, 267, 310, 312, 341, 379]}, "(0, 0, ζ)": {"ζ = 0": [0, 0, 0, 54, 63, 66, 66, 74, 78, 79, 80, 87, 87, 88, 94, 99, 108, 115, 116, 122, 123, 131, 136, 146, 175, 177, 181, 191, 196, 199, 211, 213, 232, 240, 250, 256, 256, 259, 311, 327, 338, 375], "ζ = 1/4*": [17, 18, 35, 48, 55, 65, 71, 73, 79, 80, 81, 86, 86, 89, 93, 99, 104, 113, 117, 122, 123, 132, 136, 146, 176, 177, 180, 188, 199, 200, 209, 212, 231, 238, 250, 256, 257, 260, 310, 328, 338, 375], "ζ = 1/2": [29, 35, 35, 41, 64, 66, 68, 74, 77, 79, 82, 83, 85, 87, 92, 100, 101, 111, 119, 121, 122, 132, 136, 147, 177, 178, 180, 186, 201, 202, 207, 212, 231, 237, 250, 256, 258, 261, 308, 329, 338, 375]}}, "density_of_states": {"bin_width_cm-1": 20, "percent_of_modes": [0, 1, 5, 13, 14, 11, 8, 4, 3, 8, 5, 6, 7, 4, 1, 3, 4, 0, 2]}, "mean_frequency_cm-1": 159, "mean_frequency_by_element_cm-1": {"Ba": 84, "La": 120, "Cu": 116, "S": 226}, "debye_temperature_of_the_mean_frequency_K": 305, "widest_gap_cm-1": 33, "branch_groups": [{"branches": 24, "range_cm-1": [0, 149], "kinetic_energy_percent": {"Cu": 55, "Ba": 24, "La": 11, "S": 10}}, {"branches": 14, "range_cm-1": [160, 278], "kinetic_energy_percent": {"S": 87}}, {"branches": 3, "range_cm-1": [289, 341], "kinetic_energy_percent": {"S": 93}}, {"branches": 1, "range_cm-1": [374, 380], "kinetic_energy_percent": {"S": 62, "Cu": 38}}], "zero_point_energy_meV_per_atom": 29.6, "vibrational_free_energy_meV_per_atom": {"50 K": 29, "100 K": 24, "200 K": 2, "298 K": -30, "600 K": -172, "1000 K": -421}, "vibrational_entropy_J_per_K_mol_atoms": {"50 K": 4.8, "100 K": 13.6, "200 K": 27.1, "298 K": 36.2, "600 K": 53.1, "1000 K": 65.7}, "isochoric_heat_capacity_J_per_K_mol_atoms": {"50 K": 8.8, "100 K": 16.5, "200 K": 21.9, "298 K": 23.5, "600 K": 24.6, "1000 K": 24.8}, "isochoric_specific_heat_at_298_K_J_per_g_K": 0.356, "mean_on_site_force_constant_N_per_m": {"Ba": 65, "La": 141, "Cu": 66, "S": 106}, "rms_displacement_along_one_axis_at_298_K_Å": {"Ba": 0.103, "La": 0.084, "Cu": 0.125, "S": 0.095}, "rms_displacement_along_one_axis_at_0_K_Å": {"Ba": 0.04, "La": 0.035, "Cu": 0.053, "S": 0.052}, "rms_displacement_by_axis_at_298_K_Å": {"Ba": {"a": 0.102, "b": 0.087, "c": 0.118}, "La": {"a": 0.092, "b": 0.076, "c": 0.083}, "Cu": {"a": 0.135, "b": 0.125, "c": 0.115}, "S": {"a": 0.098, "b": 0.091, "c": 0.097}}}, "structure": {"cell": {"a": 13.824, "b": 4.088, "c": 10.349, "beta": 91.73}, "sites": [["Ba", "4i", 0.2619, 0, 0.7644], ["La", "2a", 0, 0, 0], ["Cu", "2d", 0, 0.5, 0.5], ["Cu", "4i", 0.1121, 0, 0.4749], ["Cu", "4i", 0.4667, 0, 0.252], ["S", "4i", 0.0612, 0, 0.2641], ["S", "4i", 0.3498, 0, 0.4286], ["S", "4i", 0.3637, 0, 0.0679]], "relaxed_in": "r²SCAN", "starting_structure": "a guess, made by putting other elements into another crystal's structure, and relaxing or resizing it with learned potentials"}, "ground_state": {"method": "r²SCAN", "program": "dft", "energy_above_hull_meV_per_atom": 5, "magnetic_order": "none"}, "notes_on_the_results": {"notes": ["The zone's boundary is listed only where a wave doubles the cell. The softest mode there has 44% of its kinetic energy on Ba, 22% on La, 19% on S and 15% on Cu, and moves the atoms mostly along a."]}, "run_times": {"this_property": ["r²SCAN single point (14 atoms, 96 k-points): 23 s on 4 vCPUs (AMD EPYC).", "r²SCAN single point, 123 runs: from 9 s (14 atoms, 96 k-points) to 76 s (28 atoms, 48 k-points) on 16 vCPUs, summing to 57 min.", "r²SCAN DFPT permittivity and Born charges with their ground state (14 atoms, 96 k-points, further k-points of its own for the field's response): 58 s on 16 vCPUs (AMD EPYC).", "phonopy, phonon spectrum and thermal properties from given force constants (14 atoms): 6 s on 4 vCPUs (AMD EPYC).", "phonopy, phonon density of states from given force constants (14 atoms): 3 s on 4 vCPUs (AMD EPYC).", "phonopy, phonon dispersion from given force constants (14 atoms): 2 s on 4 vCPUs (AMD EPYC).", "Together these used 16 vCPU-hours."]}}